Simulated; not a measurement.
{"series": "On LaF₃(0001), one La atom takes one py after another", "what_changes": "their number", "about": "These values are gathered from the members' own records, and the series may have further members that aren't given here. A pair of members is compared in the methods that have both. The methods disagree on it if two put it in opposite orders, each by more than any stated margin, and it's otherwise too close to tell if one is within that margin. Signs are counted likewise. A percentage is null where the mean size is within the margin. Agreement between methods doesn't show that they're right.", "quantities": [{"quantity": "the energy to take up the last ligand, in eV", "methods_and_checks": ["A model of a step in thermal atomic layer etching. Materials and reagents are varied systematically, so this pair needn't be a known or workable etch. Each value is the energy of its equation's right side less the left, so a large positive one is a very unfavourable step. What isn't in square brackets is a gas. Each gas is the one written molecule, though some would condense or form dimers, as those of Al and Ga do strongly. Plane-wave PAW DFT, with no zero-point terms. Learned potentials proposed the structures, r²SCAN+rVV10 converged them, and any other method is a single point on those. RPBE has no dispersion term, so can put a state that dispersion binds, as it does a large adsorbed molecule, far too high. This sort of step hasn't been checked against measurements on surfaces. With two or more ligands on the atom, one search alone can miss a far lower form. "], "members": [{"member": "1", "note": "[surface] + pyridine → [La with 1 py]. py is pyridine.", "r²SCAN+rVV10": -0.94, "HSE06-D3(BJ)": -0.98, "rev-vdW-DF2": -0.84, "RPBE": -0.19, "ωB97M-V": -0.96}, {"member": "2", "note": "[La with 1 py] + pyridine → [La with 2 py]. With 2 py, 2 of the surface's own F have gone to new sites, and that state's energy includes this, on which the methods can differ much. py is pyridine. By a learned potential, the surface with 2 py on its La atom is metastable by about 1.1 eV.", "r²SCAN+rVV10": 0.04, "HSE06-D3(BJ)": -0.04, "rev-vdW-DF2": 0.08, "RPBE": 1.06, "ωB97M-V": 0.02}], "agreement": {"margin": 0.03, "all methods but RPBE": {"on_each_member's_sign": {"agree": 1, "disagree": 1}, "on_each_pair's_order": {"agree": 1, "disagree": 0}}, "all methods": {"on_each_member's_sign": {"agree": 1, "disagree": 1}, "on_each_pair's_order": {"agree": 1, "disagree": 0}}, "HSE06-D3(BJ) against r²SCAN+rVV10": {"on_each_member's_sign": {"agree": 1, "disagree": 1}, "on_each_pair's_order": {"agree": 1, "disagree": 0}, "mean_difference": -0.06, "mean_absolute_difference_as_percent_of_the_mean_size": 12.2, "mean_absolute_difference_in_changes_between_members_as_percent_of_their_mean_size": 4.1}, "rev-vdW-DF2 against r²SCAN+rVV10": {"on_each_member's_sign": {"agree": 2, "disagree": 0}, "on_each_pair's_order": {"agree": 1, "disagree": 0}, "mean_difference": 0.07, "mean_absolute_difference_as_percent_of_the_mean_size": 14.3, "mean_absolute_difference_in_changes_between_members_as_percent_of_their_mean_size": 6.1}, "ωB97M-V against r²SCAN+rVV10": {"on_each_member's_sign": {"agree": 1, "disagree": 0, "too_close_to_tell": 1}, "on_each_pair's_order": {"agree": 1, "disagree": 0}, "mean_difference": -0.02, "mean_absolute_difference_as_percent_of_the_mean_size": 4.1, "mean_absolute_difference_in_changes_between_members_as_percent_of_their_mean_size": 0.0}, "RPBE against r²SCAN+rVV10": {"on_each_member's_sign": {"agree": 2, "disagree": 0}, "on_each_pair's_order": {"agree": 1, "disagree": 0}, "mean_difference": 0.885, "mean_absolute_difference_as_percent_of_the_mean_size": 180.6, "mean_absolute_difference_in_changes_between_members_as_percent_of_their_mean_size": 27.6}}}, {"quantity": "the energy for the atom to leave with its ligands, in eV", "methods_and_checks": ["A model of a step in thermal atomic layer etching. Materials and reagents are varied systematically, so this pair needn't be a known or workable etch. Each value is the energy of its equation's right side less the left, so a large positive one is a very unfavourable step. What isn't in square brackets is a gas. Each gas is the one written molecule, though some would condense or form dimers, as those of Al and Ga do strongly. Plane-wave PAW DFT, with no zero-point terms. Learned potentials proposed the structures, r²SCAN+rVV10 converged them, and any other method is a single point on those. RPBE has no dispersion term, so can put a state that dispersion binds, as it does a large adsorbed molecule, far too high. This sort of step hasn't been checked against measurements on surfaces. With two or more ligands on the atom, one search alone can miss a far lower form. "], "members": [{"member": "1", "note": "[La with 1 py] → [vacancy] + LaF₃(py).", "r²SCAN+rVV10": 6.19, "HSE06-D3(BJ)": 5.76, "rev-vdW-DF2": 5.13, "RPBE": 2.42, "ωB97M-V": 6.36}, {"member": "2", "note": "[La with 2 py] → [vacancy] + LaF₃(py)₂. With 2 py, 2 of the surface's own F have gone to new sites, and that state's energy includes this, on which the methods can differ much. By a learned potential, the surface with 2 py on its La atom is metastable by about 1.1 eV.", "r²SCAN+rVV10": 5.24, "HSE06-D3(BJ)": 4.93, "rev-vdW-DF2": 4.23, "RPBE": 0.85, "ωB97M-V": 5.43}], "agreement": {"margin": 0.03, "all methods but RPBE": {"on_each_member's_sign": {"agree": 2, "disagree": 0}, "on_each_pair's_order": {"agree": 1, "disagree": 0}}, "all methods": {"on_each_member's_sign": {"agree": 2, "disagree": 0}, "on_each_pair's_order": {"agree": 1, "disagree": 0}}, "HSE06-D3(BJ) against r²SCAN+rVV10": {"on_each_member's_sign": {"agree": 2, "disagree": 0}, "on_each_pair's_order": {"agree": 1, "disagree": 0}, "mean_difference": -0.37, "mean_absolute_difference_as_percent_of_the_mean_size": 6.5, "mean_absolute_difference_in_changes_between_members_as_percent_of_their_mean_size": 12.6}, "rev-vdW-DF2 against r²SCAN+rVV10": {"on_each_member's_sign": {"agree": 2, "disagree": 0}, "on_each_pair's_order": {"agree": 1, "disagree": 0}, "mean_difference": -1.04, "mean_absolute_difference_as_percent_of_the_mean_size": 18.1, "mean_absolute_difference_in_changes_between_members_as_percent_of_their_mean_size": 5.3}, "ωB97M-V against r²SCAN+rVV10": {"on_each_member's_sign": {"agree": 2, "disagree": 0}, "on_each_pair's_order": {"agree": 1, "disagree": 0}, "mean_difference": 0.18, "mean_absolute_difference_as_percent_of_the_mean_size": 3.1, "mean_absolute_difference_in_changes_between_members_as_percent_of_their_mean_size": 2.1}, "RPBE against r²SCAN+rVV10": {"on_each_member's_sign": {"agree": 2, "disagree": 0}, "on_each_pair's_order": {"agree": 1, "disagree": 0}, "mean_difference": -4.08, "mean_absolute_difference_as_percent_of_the_mean_size": 71.4, "mean_absolute_difference_in_changes_between_members_as_percent_of_their_mean_size": 65.3}}}, {"quantity": "the energy of the whole removal from this site, in eV", "methods_and_checks": ["A model of a step in thermal atomic layer etching. Materials and reagents are varied systematically, so this pair needn't be a known or workable etch. Each value is the energy of its equation's right side less the left, so a large positive one is a very unfavourable step. What isn't in square brackets is a gas. Each gas is the one written molecule, though some would condense or form dimers, as those of Al and Ga do strongly. Plane-wave PAW DFT, with no zero-point terms. Learned potentials proposed the structures, r²SCAN+rVV10 converged them, and any other method is a single point on those. RPBE has no dispersion term, so can put a state that dispersion binds, as it does a large adsorbed molecule, far too high. This sort of step hasn't been checked against measurements on surfaces. With two or more ligands on the atom, one search alone can miss a far lower form. "], "members": [{"member": "1", "note": "[surface] + pyridine → [vacancy] + LaF₃(py).", "r²SCAN+rVV10": 5.24, "HSE06-D3(BJ)": 4.78, "rev-vdW-DF2": 4.29, "RPBE": 2.24, "ωB97M-V": 5.4}, {"member": "2", "note": "[surface] + 2 pyridine → [vacancy] + LaF₃(py)₂.", "r²SCAN+rVV10": 4.34, "HSE06-D3(BJ)": 3.91, "rev-vdW-DF2": 3.47, "RPBE": 1.73, "ωB97M-V": 4.48}], "agreement": {"margin": 0.03, "all methods but RPBE": {"on_each_member's_sign": {"agree": 2, "disagree": 0}, "on_each_pair's_order": {"agree": 1, "disagree": 0}}, "all methods": {"on_each_member's_sign": {"agree": 2, "disagree": 0}, "on_each_pair's_order": {"agree": 1, "disagree": 0}}, "HSE06-D3(BJ) against r²SCAN+rVV10": {"on_each_member's_sign": {"agree": 2, "disagree": 0}, "on_each_pair's_order": {"agree": 1, "disagree": 0}, "mean_difference": -0.445, "mean_absolute_difference_as_percent_of_the_mean_size": 9.3, "mean_absolute_difference_in_changes_between_members_as_percent_of_their_mean_size": 3.3}, "rev-vdW-DF2 against r²SCAN+rVV10": {"on_each_member's_sign": {"agree": 2, "disagree": 0}, "on_each_pair's_order": {"agree": 1, "disagree": 0}, "mean_difference": -0.91, "mean_absolute_difference_as_percent_of_the_mean_size": 19.0, "mean_absolute_difference_in_changes_between_members_as_percent_of_their_mean_size": 8.9}, "ωB97M-V against r²SCAN+rVV10": {"on_each_member's_sign": {"agree": 2, "disagree": 0}, "on_each_pair's_order": {"agree": 1, "disagree": 0}, "mean_difference": 0.15, "mean_absolute_difference_as_percent_of_the_mean_size": 3.1, "mean_absolute_difference_in_changes_between_members_as_percent_of_their_mean_size": 2.2}, "RPBE against r²SCAN+rVV10": {"on_each_member's_sign": {"agree": 2, "disagree": 0}, "on_each_pair's_order": {"agree": 1, "disagree": 0}, "mean_difference": -2.8, "mean_absolute_difference_as_percent_of_the_mean_size": 58.6, "mean_absolute_difference_in_changes_between_members_as_percent_of_their_mean_size": 43.3}}}, {"quantity": "the energy of the whole removal from the bulk crystal, in eV", "methods_and_checks": ["A model of a step in thermal atomic layer etching. Materials and reagents are varied systematically, so this pair needn't be a known or workable etch. Each value is the energy of its equation's right side less the left, so a large positive one is a very unfavourable step. What isn't in square brackets is a gas. Each gas is the one written molecule, though some would condense or form dimers, as those of Al and Ga do strongly. Plane-wave PAW DFT, with no zero-point terms. Learned potentials proposed the structures, r²SCAN+rVV10 converged them, and any other method is a single point on those. RPBE has no dispersion term, so can put a state that dispersion binds, as it does a large adsorbed molecule, far too high. This sort of step hasn't been checked against measurements on surfaces. With two or more ligands on the atom, one search alone can miss a far lower form. "], "members": [{"member": "1", "note": "[La's share of the crystal] + pyridine → LaF₃(py).", "r²SCAN+rVV10": 3.51, "HSE06-D3(BJ)": 3.31, "rev-vdW-DF2": 2.9, "RPBE": 1.57, "ωB97M-V": 3.63}, {"member": "2", "note": "[La's share of the crystal] + 2 pyridine → LaF₃(py)₂.", "r²SCAN+rVV10": 2.6, "HSE06-D3(BJ)": 2.44, "rev-vdW-DF2": 2.08, "RPBE": 1.06, "ωB97M-V": 2.71}], "agreement": {"margin": 0.03, "all methods but RPBE": {"on_each_member's_sign": {"agree": 2, "disagree": 0}, "on_each_pair's_order": {"agree": 1, "disagree": 0}}, "all methods": {"on_each_member's_sign": {"agree": 2, "disagree": 0}, "on_each_pair's_order": {"agree": 1, "disagree": 0}}, "HSE06-D3(BJ) against r²SCAN+rVV10": {"on_each_member's_sign": {"agree": 2, "disagree": 0}, "on_each_pair's_order": {"agree": 1, "disagree": 0}, "mean_difference": -0.18, "mean_absolute_difference_as_percent_of_the_mean_size": 5.9, "mean_absolute_difference_in_changes_between_members_as_percent_of_their_mean_size": 4.4}, "rev-vdW-DF2 against r²SCAN+rVV10": {"on_each_member's_sign": {"agree": 2, "disagree": 0}, "on_each_pair's_order": {"agree": 1, "disagree": 0}, "mean_difference": -0.565, "mean_absolute_difference_as_percent_of_the_mean_size": 18.5, "mean_absolute_difference_in_changes_between_members_as_percent_of_their_mean_size": 9.9}, "ωB97M-V against r²SCAN+rVV10": {"on_each_member's_sign": {"agree": 2, "disagree": 0}, "on_each_pair's_order": {"agree": 1, "disagree": 0}, "mean_difference": 0.115, "mean_absolute_difference_as_percent_of_the_mean_size": 3.8, "mean_absolute_difference_in_changes_between_members_as_percent_of_their_mean_size": 1.1}, "RPBE against r²SCAN+rVV10": {"on_each_member's_sign": {"agree": 2, "disagree": 0}, "on_each_pair's_order": {"agree": 1, "disagree": 0}, "mean_difference": -1.74, "mean_absolute_difference_as_percent_of_the_mean_size": 57.0, "mean_absolute_difference_in_changes_between_members_as_percent_of_their_mean_size": 44.0}}}]}